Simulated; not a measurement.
{"subject": "Diffusion of Cu's own atoms along the coincidence interface of Cu(111) with C-terminated 3C-SiC(-1-1-1)", "series": ["Solutes and the host's own atoms diffusing along the coincidence interface of Cu(111) with C-terminated 3C-SiC(-1-1-1), in which the moving element changes", "Diffusion of the host's own atoms along interfaces of Cu (fcc), in which the liner or cap changes"], "method": "Plane-wave PAW r²SCAN, at a cutoff of 450 eV, with no spin–orbit coupling, zero-point energy, tunnelling or entropy. The periodic cell has 163 sites and one defect, 9.1 Å from its images. Its size is fixed, as are the atoms at its second interface, 14.4 Å away through the Cu and 10.3 Å on the other side. The perfect crystal's cell has 108 sites, and meshes that are about as dense. A learned potential proposed the defect's forms and the hops between them, some of several atoms at once, from 4.5 Å into the Cu, where heights are negative, to 1.0 Å beyond the interface. An optimiser of ours then relaxed on r²SCAN's forces the forms that might be lowest, and the forms and saddles of the lowest routes, aiming at 0.03 eV/Å, on 6 k-points and with a Gaussian smearing of 0.25 eV. Those runs had no spin. Each relaxed hop was traced from end to end, in steps that move no atom by more than about 1 Å, so a short one may have no points but its ends and its top. No frequencies were calculated. Each energy is a single point on 34 k-points, with a search for lower electronic states, extrapolated from a smearing of 0.15 eV. There the program solves a few k-points and interpolates to the rest, and the search's trials take a coarser mesh. The other methods are such single points on r²SCAN's deciding structures, on 34 k-points, scaled to their own volume of Cu: PBEsol (390 eV, lengths × 0.9964) and RPBE (390 eV, lengths × 1.0269). Lengths, charges and moments are r²SCAN's. A route is a chain of hops that carries the defect on without end, at least partly along the named direction, and its migration barrier is its highest point over that defect's lowest form. An activation energy adds the cost of forming that defect, with the host's atoms taken from or given to the perfect crystal.", "known_errors": "In random cases without a gap, a second search, twice as hard and on another potential, changed the easiest direction's value by 0.03 eV on average (2% of the mean value), and by over 0.1 eV in 4 of 32, and the other direction's by 0.02 eV on average (1% of the mean value), and by over 0.1 eV in 3 of 32. In tests, mostly of metals' grain boundaries, a new search in a cell of about twice the area changed the easiest direction's value by 0.15 eV on average (8% of the mean value), and by over 0.1 eV in 7 of 12, and the other direction's by 0.13 eV on average (6% of the mean value), and by over 0.1 eV in 3 of 11. One ordered boundary or interface at 0 K isn't a real one, which is more disordered and has many routes.", "lab_check": "This sort missed its lab check, of activation energies along wires' interfaces. Differences between liners or caps were off by 0.39 eV, or 128% of their measured size. Real liners and caps are often amorphous, and ours are crystals.", "clean_interface": {"method": "r²SCAN", "surface_cells_of_wire_and_partner": [13, 9], "angle_between_their_shortest_lattice_vectors_deg": 13.9, "wire_strain_percent": 0, "partner_principal_strains_percent": [-1.4, -1.4], "wire_thickness_A": 14.4, "partner_thickness_A": 10.3, "wire_atoms_in_a_full_layer": 13, "wire_atoms_added_at_the_interface": 0, "wires_outer_layers": [{"atoms": 13, "spacing_from_the_partners_first_layer_A": 1.86}], "pairs_across_the_interface": {"Cu-C": {"shortest_A": 1.98, "within_2.5_A": {"pairs_per_nm2": 26.4, "mean_A": 2.25}}, "Cu-Si": {"shortest_A": 2.51, "within_2.92_A": {"pairs_per_nm2": 16.7, "mean_A": 2.69}}}, "work_of_separation_J_m2": 3.07, "work_of_parting_one_layer_within_the_wire_J_m2": 3.39, "found_by": "learned potentials' searches over translations and the number of the wire's atoms, with the lowest forms relaxed in r²SCAN. The orientation and termination were chosen, and the interface was kept sharp."}, "doubts": ["Some of these results are doubtful; see the notes after them."], "in_the_perfect_crystal": [{"defect": "the Cu vacancy", "searched": {"PET-MAD": {"starts": 5, "forms": 1, "paths": 1}, "r²SCAN": {"forms": 1, "paths": 1}}, "forms": [{"form": "A", "emptiest_Cu_site_before_it_was_emptied": {"neighbours_A": {"Cu": [2.53, 2.53, 2.53, 2.53, 2.53, 2.53, 2.53, 2.53, 2.53, 2.53, 2.53, 2.53]}, "next_atom_beyond_those_A": 3.58, "Voronoi_volume_A3": 11.4}, "nearest_atom_to_that_site_now_A": 2.5, "over_the_lowest_form_eV": {"r²SCAN": 0.0}}], "formation_energy_eV": {"r²SCAN": 1.16, "PBEsol": 1.26, "RPBE": 1.01}, "main_hops": [{"hop": 1, "between_forms": ["A", "A"], "atoms_that_move_A": [["Cu", 2.47]], "Cu_at_the_top": {"neighbours_A": {"Cu": [2.34, 2.34, 2.34, 2.34, 2.71, 2.72, 2.72, 2.72]}, "next_atom_beyond_those_A": 3.31, "Voronoi_volume_A3": 14.4, "Bader_charge_e": 0.08}, "top_over_its_two_ends_eV": {"r²SCAN": [0.8, 0.8]}, "top_over_the_lowest_form_eV": {"r²SCAN": 0.8}}], "lowest_route_in_any_direction": {"hops_in_a_repeat": 1, "repeat_A": 2.53, "highest_hop": 1, "migration_barrier_eV": {"r²SCAN": 0.8, "PBEsol": 0.81, "RPBE": 0.69}}}, {"defect": "the Cu interstitial", "searched": {"PET-MAD": {"starts": 36, "forms": 2, "paths": 381}, "r²SCAN": {"forms": 1, "paths": 1, "further_tops_looked_at": 4}}, "forms": [{"form": "A", "Cu_atom_farthest_off_a_site": {"neighbours_A": {"Cu": [2.1, 2.23, 2.23, 2.23, 2.23, 2.5, 2.64, 2.64, 2.64, 2.64]}, "next_atom_beyond_those_A": 3.61, "Voronoi_volume_A3": 10.1, "from_the_nearest_Cu_site_A": 1.05, "Bader_charge_e": -0.12}, "host_atoms_well_off_their_sites": 2, "over_the_lowest_form_eV": {"r²SCAN": 0.0}}], "formation_energy_eV": {"r²SCAN": 3.5, "PBEsol": 3.62, "RPBE": 3.05}, "main_hops": [{"hop": 1, "between_forms": ["A", "A"], "atoms_that_move_A": [["Cu", 1.7], ["Cu", 1.7], ["Cu", 1.02], ["Cu", 1.01]], "Cu_at_the_top": {"neighbours_A": {"Cu": [2.13, 2.14, 2.21, 2.21, 2.32, 2.32, 2.59, 2.59]}, "next_atom_beyond_those_A": 3.11, "Voronoi_volume_A3": 10.1, "Bader_charge_e": -0.12}, "top_over_its_two_ends_eV": {"r²SCAN": [0.13, 0.13]}, "top_over_the_lowest_form_eV": {"r²SCAN": 0.13}}], "lowest_route_in_any_direction": {"hops_in_a_repeat": 2, "repeat_A": 7.15, "highest_hop": 1, "migration_barrier_eV": {"r²SCAN": 0.13, "PBEsol": 0.14, "RPBE": 0.12}}}], "at_the_interface": [{"defect": "the Cu vacancy", "searched": {"PET-MAD": {"starts": 42, "forms": 11, "paths": 38}, "r²SCAN": {"forms": 8, "paths": 3, "further_tops_looked_at": 2}}, "forms": [{"form": "A", "emptiest_Cu_site_before_it_was_emptied": {"height_A": -0.91, "neighbours_A": {"C": [2.29, 2.49, 2.94], "Cu": [2.43, 2.47, 2.47, 2.52, 2.55, 2.56, 2.57, 2.57, 2.61], "Si": [2.51]}, "next_atom_beyond_those_A": 3.51, "Voronoi_volume_A3": 11.3}, "nearest_atom_to_that_site_now_A": 2.25, "over_the_lowest_form_eV": {"r²SCAN": 0.0}}, {"form": "B", "emptiest_Cu_site_before_it_was_emptied": {"height_A": -0.87, "neighbours_A": {"C": [2.27, 2.46, 2.89], "Cu": [2.42, 2.49, 2.49, 2.54, 2.56, 2.57, 2.58, 2.6, 2.61], "Si": [2.71]}, "next_atom_beyond_those_A": 3.08, "Voronoi_volume_A3": 11.4}, "nearest_atom_to_that_site_now_A": 2.29, "over_the_lowest_form_eV": {"r²SCAN": 0.04}}, {"form": "C", "emptiest_Cu_site_before_it_was_emptied": {"height_A": -0.96, "neighbours_A": {"C": [2.04], "Cu": [2.42, 2.47, 2.5, 2.54, 2.55, 2.56, 2.56, 2.56, 2.57], "Si": [2.71]}, "next_atom_beyond_those_A": 3.01, "Voronoi_volume_A3": 11.3}, "nearest_atom_to_that_site_now_A": 1.85, "over_the_lowest_form_eV": {"r²SCAN": 0.24}}, {"form": "D", "emptiest_Cu_site_before_it_was_emptied": {"height_A": -2.98, "neighbours_A": {"Cu": [2.5, 2.51, 2.52, 2.53, 2.53, 2.53, 2.53, 2.54, 2.54, 2.56, 2.57, 2.58]}, "next_atom_beyond_those_A": 3.45, "Voronoi_volume_A3": 11.5}, "nearest_atom_to_that_site_now_A": 2.42, "over_the_lowest_form_eV": {"r²SCAN": 0.63}}, {"form": "E", "emptiest_Cu_site_before_it_was_emptied": {"height_A": -2.99, "neighbours_A": {"Cu": [2.47, 2.5, 2.52, 2.52, 2.53, 2.53, 2.53, 2.54, 2.54, 2.56, 2.57, 2.57]}, "next_atom_beyond_those_A": 3.47, "Voronoi_volume_A3": 11.5}, "nearest_atom_to_that_site_now_A": 2.39, "over_the_lowest_form_eV": {"r²SCAN": 0.65}}, {"form": "F", "emptiest_Cu_site_before_it_was_emptied": {"height_A": -2.99, "neighbours_A": {"Cu": [2.52, 2.52, 2.52, 2.52, 2.52, 2.52, 2.53, 2.53, 2.53, 2.53, 2.53, 2.53]}, "next_atom_beyond_those_A": 3.58, "Voronoi_volume_A3": 11.4}, "nearest_atom_to_that_site_now_A": 2.47, "over_the_lowest_form_eV": {"r²SCAN": 0.67}}, {"form": "G", "emptiest_Cu_site_before_it_was_emptied": {"height_A": -3.0, "neighbours_A": {"Cu": [2.46, 2.51, 2.51, 2.52, 2.52, 2.53, 2.53, 2.53, 2.54, 2.55, 2.56, 2.57]}, "next_atom_beyond_those_A": 3.53, "Voronoi_volume_A3": 11.4}, "nearest_atom_to_that_site_now_A": 2.4, "over_the_lowest_form_eV": {"r²SCAN": 0.69}}], "formation_energy_eV": {"r²SCAN": 0.55, "PBEsol": 0.69, "RPBE": 0.44}, "main_hops": [{"hop": 1, "between_forms": ["B", "B"], "atoms_that_move_A": [["Cu", 2.27]], "Cu_at_the_top": {"height_A": -1.0, "neighbours_A": {"C": [1.99], "Cu": [2.3, 2.33, 2.41, 2.59, 2.63]}, "next_atom_beyond_those_A": 2.79, "Voronoi_volume_A3": 14.0, "Bader_charge_e": 0.24}, "top_over_its_two_ends_eV": {"r²SCAN": [0.34, 0.34]}, "top_over_the_lowest_form_eV": {"r²SCAN": 0.38}}, {"hop": 2, "between_forms": ["A", "A"], "atoms_that_move_A": [["Cu", 2.19]], "Cu_at_the_top": {"height_A": -0.95, "neighbours_A": {"C": [2.02], "Cu": [2.31, 2.34, 2.35]}, "next_atom_beyond_those_A": 2.62, "Voronoi_volume_A3": 13.9, "Bader_charge_e": 0.26}, "top_over_its_two_ends_eV": {"r²SCAN": [0.41, 0.41]}, "top_over_the_lowest_form_eV": {"r²SCAN": 0.41}}, {"hop": 3, "between_forms": ["A", "B"], "atoms_that_move_A": [["Cu", 2.8]], "Cu_at_the_top": {"height_A": -0.8, "neighbours_A": {"C": [2.22, 2.3], "Cu": [2.27, 2.31, 2.42, 2.77, 2.78], "Si": [2.51]}, "next_atom_beyond_those_A": 3.08, "Voronoi_volume_A3": 13.7, "Bader_charge_e": 0.34}, "top_over_its_two_ends_eV": {"r²SCAN": [0.57, 0.54]}, "top_over_the_lowest_form_eV": {"r²SCAN": 0.57}}], "lowest_route_along_[-101]": {"hops_in_a_repeat": 4, "repeat_A": {"[-101]": 2.53, "[1-21]": 8.76}, "highest_hop": 3, "migration_barrier_eV": {"r²SCAN": 0.57, "PBEsol": 0.59, "RPBE": 0.52}}, "lowest_route_along_[1-21]": {"hops_in_a_repeat": 4, "repeat_A": {"[-101]": 2.53, "[1-21]": 8.76}, "highest_hop": 3, "migration_barrier_eV": {"r²SCAN": 0.57, "PBEsol": 0.59, "RPBE": 0.52}}}, {"defect": "the Cu interstitial", "searched": {"PET-MAD": {"starts": 166, "forms": 18, "paths": 407}, "r²SCAN": {"forms": 6, "paths": 3, "further_tops_looked_at": 25}}, "forms": [{"form": "A", "Cu_atom_farthest_off_a_site": {"height_A": -0.03, "neighbours_A": {"C": [2.0, 2.08, 2.09], "Cu": [2.17, 2.24, 2.33, 2.47], "Si": [2.4, 2.42, 2.52]}, "next_atom_beyond_those_A": 2.82, "Voronoi_volume_A3": 9.1, "from_the_nearest_Cu_site_A": 1.43, "Bader_charge_e": 0.32}, "host_atoms_well_off_their_sites": 2, "over_the_lowest_form_eV": {"r²SCAN": 0.0}}, {"form": "B", "Cu_atom_farthest_off_a_site": {"height_A": -1.78, "neighbours_A": {"Cu": [2.14, 2.15, 2.33, 2.34, 2.38, 2.39, 2.48, 2.56]}, "next_atom_beyond_those_A": 2.73, "Voronoi_volume_A3": 10.5, "from_the_nearest_Cu_site_A": 1.14, "Bader_charge_e": -0.04}, "host_atoms_well_off_their_sites": 2, "over_the_lowest_form_eV": {"r²SCAN": 0.02}}, {"form": "C", "Cu_atom_farthest_off_a_site": {"height_A": -0.05, "neighbours_A": {"C": [2.01, 2.04, 2.13], "Cu": [2.15, 2.23, 2.27], "Si": [2.39, 2.46, 2.51]}, "next_atom_beyond_those_A": 2.63, "Voronoi_volume_A3": 9.3, "from_the_nearest_Cu_site_A": 1.34, "Bader_charge_e": 0.3}, "host_atoms_well_off_their_sites": 2, "over_the_lowest_form_eV": {"r²SCAN": 0.2}}, {"form": "D", "Cu_atom_farthest_off_a_site": {"height_A": -0.07, "neighbours_A": {"C": [1.99, 2.06, 2.19], "Cu": [2.15, 2.27, 2.4, 2.45], "Si": [2.37, 2.48]}, "next_atom_beyond_those_A": 2.57, "Voronoi_volume_A3": 9.3, "from_the_nearest_Cu_site_A": 1.26, "Bader_charge_e": 0.33}, "host_atoms_well_off_their_sites": 3, "over_the_lowest_form_eV": {"r²SCAN": 0.24}}, {"form": "E", "Cu_atom_farthest_off_a_site": {"height_A": -2.02, "neighbours_A": {"Cu": [2.13, 2.22, 2.23, 2.27, 2.29, 2.38, 2.5, 2.67, 2.78]}, "next_atom_beyond_those_A": 3.12, "Voronoi_volume_A3": 10.3, "from_the_nearest_Cu_site_A": 1.34, "Bader_charge_e": -0.1}, "host_atoms_well_off_their_sites": 3, "over_the_lowest_form_eV": {"r²SCAN": 0.43}}, {"form": "F", "Cu_atom_farthest_off_a_site": {"height_A": -1.44, "neighbours_A": {"Cu": [2.21, 2.22, 2.23, 2.31, 2.32, 2.34]}, "next_atom_beyond_those_A": 2.63, "Voronoi_volume_A3": 10.8, "from_the_nearest_Cu_site_A": 1.35, "Bader_charge_e": 0.03}, "host_atoms_well_off_their_sites": 3, "over_the_lowest_form_eV": {"r²SCAN": 0.5}}], "formation_energy_eV": {"r²SCAN": 2.77, "PBEsol": 2.87, "RPBE": 2.25}, "main_hops": [{"hop": 1, "between_forms": ["B", "B"], "atoms_that_move_A": [["Cu", 2.14], ["Cu", 1.16], ["Cu", 0.91]], "Cu_at_the_top": {"height_A": -1.97, "neighbours_A": {"Cu": [2.15, 2.18, 2.21, 2.27, 2.29, 2.31]}, "next_atom_beyond_those_A": 2.63, "Voronoi_volume_A3": 10.4, "Bader_charge_e": -0.09}, "top_over_its_two_ends_eV": {"r²SCAN": [0.24, 0.24]}, "top_over_the_lowest_form_eV": {"r²SCAN": 0.26}}, {"hop": 2, "between_forms": ["B", "A"], "atoms_that_move_A": [["Cu", 2.25], ["Cu", 1.83], ["Cu", 1.21], ["Cu", 0.81]], "Cu_at_the_top": {"height_A": -1.55, "neighbours_A": {"Cu": [2.16, 2.21, 2.23, 2.23, 2.3, 2.35, 2.66], "C": [2.57]}, "next_atom_beyond_those_A": 2.88, "Voronoi_volume_A3": 10.5, "Bader_charge_e": -0.04}, "top_over_its_two_ends_eV": {"r²SCAN": [0.45, 0.47]}, "top_over_the_lowest_form_eV": {"r²SCAN": 0.47}}, {"hop": 3, "between_forms": ["A", "B"], "atoms_that_move_A": [["Cu", 2.53], ["Cu", 2.51], ["Cu", 1.34], ["Cu", 1.13]], "Cu_at_the_top": {"height_A": -1.39, "neighbours_A": {"Cu": [2.19, 2.25, 2.26, 2.27, 2.33, 2.43, 2.52, 2.65], "C": [2.64]}, "next_atom_beyond_those_A": 3.02, "Voronoi_volume_A3": 10.8, "Bader_charge_e": 0.04}, "top": "A saddle that converged only to 0.20 eV/Å.", "top_over_its_two_ends_eV": {"r²SCAN": [0.52, 0.5]}, "top_over_the_lowest_form_eV": {"r²SCAN": 0.52}}], "lowest_route_along_[-101]": {"hops_in_a_repeat": 3, "repeat_A": {"[-101]": 2.53, "[1-21]": 8.76}, "highest_hop": 3, "migration_barrier_eV": {"r²SCAN": 0.52, "PBEsol": 0.52, "RPBE": 0.55}}, "lowest_route_along_[1-21]": {"hops_in_a_repeat": 3, "repeat_A": {"[-101]": 2.53, "[1-21]": 8.76}, "highest_hop": 3, "migration_barrier_eV": {"r²SCAN": 0.52, "PBEsol": 0.52, "RPBE": 0.55}}}], "result": {"in the perfect crystal": {"carried_in_r²SCAN_by": "the Cu vacancy", "activation_energy_eV": {"r²SCAN": 1.96, "PBEsol": 2.07, "RPBE": 1.69}}, "along [-101]": {"carried_in_r²SCAN_by": "the Cu vacancy", "activation_energy_eV": {"r²SCAN": 1.13, "PBEsol": 1.29, "RPBE": 0.97}}, "along [1-21]": {"carried_in_r²SCAN_by": "the Cu vacancy", "activation_energy_eV": {"r²SCAN": 1.13, "PBEsol": 1.29, "RPBE": 0.97}}, "easiest_direction_less_the_perfect_crystal_eV": {"r²SCAN": -0.84, "PBEsol": -0.78, "RPBE": -0.72}, "agreement": "The methods agree on the sign. In r²SCAN, PBEsol and RPBE the activation energy is lower along the interface. They span 0.12 eV, or 14% of the largest.", "log10_rates": {"about": "The common logarithm of (kT/h) exp(−E/kT), per second, with that activation energy as E. The prefactor is assumed, and entropies and correlation are left out, so it may be off by a few powers of ten.", "at_100_C": {"easiest direction": {"r²SCAN": -2.4, "PBEsol": -4.5, "RPBE": -0.2, "spread": 4.3}, "perfect crystal": {"r²SCAN": -13.6, "PBEsol": -15.1, "RPBE": -9.9, "spread": 5.2}}, "at_400_C": {"easiest direction": {"r²SCAN": 4.7, "PBEsol": 3.5, "RPBE": 5.9, "spread": 2.4}, "perfect crystal": {"r²SCAN": -1.5, "PBEsol": -2.4, "RPBE": 0.5, "spread": 2.9}}}}, "structures": {"of": "the Cu vacancy, at the interface, relaxed in r²SCAN", "cell_A": [[8.8487, 2.1895, 0.0], [-6.3205, 6.5684, 0.0], [0.0, 0.0, 24.6943]], "interface_at_z_A": 12.35, "symbols": "C C C C C C C C C Si Si Si Si Si Si Si Si Si Cu Cu Cu Cu Cu Cu Cu Cu Cu Cu Cu Cu Cu C C C C C C C C C Si Si Si Si Si Si Si Si Si C C C C C C C C C Si Si Si Si Si Si Si Si Si C C C C C C C C C Si Si Si Si Si Si Si Si Si Cu Cu Cu Cu Cu Cu Cu Cu Cu Cu Cu Cu Cu Cu Cu Cu Cu Cu Cu Cu Cu Cu Cu Cu Cu Cu Cu Cu Cu Cu Cu Cu Cu Cu Cu Cu Cu Cu Cu Cu Cu Cu Cu Cu Cu Cu Cu Cu Cu Cu Cu Cu Cu Cu Cu Cu Cu Cu Cu Cu Cu Cu Cu Cu Cu Cu Cu Cu Cu Cu Cu Cu Cu Cu Cu Cu Cu", "lowest_form_A": [[4.63, 6.55, 20.83], [0.0, 0.0, 20.83], [1.68, 5.85, 20.83], [-2.1, 2.19, 20.83], [5.89, 1.47, 20.83], [-1.26, 5.11, 20.84], [3.79, 3.65, 20.83], [-3.38, 7.29, 20.83], [0.86, 2.93, 20.83], [-2.52, 3.89, 21.5], [-4.64, 6.06, 21.48], [3.36, 5.35, 21.5], [-0.4, 1.71, 21.48], [1.25, 7.56, 21.48], [0.43, 4.63, 21.5], [5.48, 3.18, 21.5], [-1.69, 6.81, 21.5], [2.54, 2.43, 21.5], [5.08, 4.35, 23.7], [3.79, 6.54, 23.66], [0.0, 0.0, 23.53], [-1.2, 2.2, 23.7], [-2.51, 4.33, 23.79], [-3.81, 6.51, 23.7], [1.3, 2.2, 23.66], [0.04, 4.42, 23.79], [-1.32, 6.58, 23.79], [3.76, 2.18, 23.7], [2.54, 4.41, 23.7], [1.23, 6.62, 23.7], [6.3, 2.21, 23.66], [-0.43, 8.0, 13.28], [3.78, 3.64, 13.25], [2.94, 0.74, 13.3], [1.69, 5.81, 13.24], [0.82, 2.9, 13.27], [-0.02, -0.01, 13.33], [-1.3, 5.13, 13.21], [6.71, 4.38, 13.27], [-4.22, 4.38, 13.31], [1.26, 7.51, 13.87], [5.47, 3.14, 13.87], [-1.71, 6.8, 13.9], [3.36, 5.35, 13.88], [2.5, 2.43, 13.88], [-4.65, 6.08, 13.88], [0.39, 4.61, 13.78], [-0.44, 1.69, 13.88], [-2.54, 3.9, 13.88], [5.47, 3.16, 15.78], [3.36, 5.34, 15.78], [2.52, 2.43, 15.79], [1.26, 7.53, 15.78], [0.4, 4.62, 15.74], [-0.44, 1.7, 15.79], [-1.69, 6.81, 15.8], [-2.54, 3.89, 15.79], [-4.64, 6.08, 15.8], [7.16, 2.66, 16.4], [5.05, 4.86, 16.4], [4.2, 1.94, 16.41], [2.94, 7.05, 16.41], [2.09, 4.14, 16.39], [1.25, 1.22, 16.41], [-0.01, 6.31, 16.4], [-0.85, 3.41, 16.4], [-2.96, 5.59, 16.42], [5.06, 4.86, 18.31], [2.95, 7.05, 18.31], [2.1, 4.14, 18.3], [7.16, 2.67, 18.3], [-0.01, 6.32, 18.31], [-0.84, 3.41, 18.3], [4.2, 1.94, 18.31], [-2.96, 5.59, 18.31], [1.26, 1.22, 18.31], [-2.1, 2.19, 18.93], [4.63, 6.56, 18.93], [3.79, 3.65, 18.93], [-0.0, -0.0, 18.92], [1.68, 5.84, 18.93], [0.84, 2.92, 18.93], [5.89, 1.46, 18.93], [-1.27, 5.11, 18.94], [-3.38, 7.29, 18.93], [6.35, 3.68, 1.1], [5.06, 5.84, 1.12], [-5.05, 5.84, 1.06], [0.04, 1.46, 1.06], [-1.23, 3.66, 1.13], [-2.52, 5.84, 1.13], [2.56, 1.46, 1.1], [1.3, 3.65, 1.12], [0.02, 5.86, 1.13], [5.08, 1.49, 1.12], [3.81, 3.66, 1.12], [2.53, 5.85, 1.1], [1.28, 8.06, 1.06], [7.63, 2.94, 3.14], [-2.49, 2.94, 3.18], [-3.76, 5.12, 3.17], [1.31, 0.74, 3.14], [0.05, 2.93, 3.17], [-1.22, 5.13, 3.18], [-2.48, 7.32, 3.18], [2.58, 2.93, 3.17], [1.3, 5.12, 3.18], [0.05, 7.33, 3.16], [5.1, 2.95, 3.17], [3.82, 5.12, 3.18], [2.56, 7.32, 3.14], [-2.47, 4.41, 5.24], [-3.73, 6.6, 5.23], [1.33, 2.21, 5.24], [0.06, 4.39, 5.24], [-1.19, 6.59, 5.24], [3.87, 2.21, 5.24], [2.59, 4.39, 5.24], [1.33, 6.59, 5.23], [6.39, 2.22, 5.23], [5.11, 4.41, 5.24], [3.85, 6.6, 5.23], [0.06, 0.02, 5.22], [-1.2, 2.21, 5.23], [-1.2, 3.68, 7.31], [-2.44, 5.88, 7.3], [2.62, 1.49, 7.3], [1.34, 3.67, 7.31], [0.09, 5.86, 7.31], [5.16, 1.5, 7.3], [3.88, 3.68, 7.31], [2.62, 5.86, 7.3], [1.35, 8.06, 7.29], [6.39, 3.69, 7.3], [5.13, 5.88, 7.31], [-4.97, 5.88, 7.29], [0.08, 1.49, 7.28], [0.06, 2.96, 9.35], [-1.14, 5.15, 9.38], [-2.38, 7.36, 9.39], [2.62, 2.96, 9.38], [1.37, 5.11, 9.38], [0.13, 7.31, 9.36], [5.16, 2.96, 9.38], [3.89, 5.14, 9.38], [2.65, 7.34, 9.35], [7.67, 2.96, 9.35], [-2.45, 2.98, 9.39], [-3.67, 5.18, 9.36], [1.36, 0.79, 9.36], [1.24, 2.38, 11.38], [-1.06, 6.53, 11.49], [3.86, 2.27, 11.5], [2.67, 4.44, 11.5], [1.46, 6.52, 11.37], [6.41, 2.12, 11.41], [5.21, 4.42, 11.51], [4.03, 6.65, 11.39], [0.1, 0.04, 11.36], [-1.22, 2.21, 11.42], [-2.31, 4.49, 11.43], [-3.66, 6.73, 11.39]], "top_of_the_easiest_route_A": [[4.63, 6.55, 20.83], [0.0, 0.0, 20.83], [1.68, 5.85, 20.83], [-2.1, 2.19, 20.83], [5.89, 1.47, 20.83], [-1.26, 5.11, 20.84], [3.79, 3.65, 20.83], [-3.38, 7.29, 20.83], [0.86, 2.93, 20.83], [-2.52, 3.89, 21.5], [-4.64, 6.06, 21.48], [3.36, 5.35, 21.5], [-0.4, 1.71, 21.48], [1.25, 7.56, 21.48], [0.43, 4.63, 21.5], [5.48, 3.18, 21.5], [-1.69, 6.81, 21.5], [2.54, 2.43, 21.5], [5.08, 4.35, 23.7], [3.79, 6.54, 23.66], [0.0, 0.0, 23.53], [-1.2, 2.2, 23.7], [-2.51, 4.33, 23.79], [-3.81, 6.51, 23.7], [1.3, 2.2, 23.66], [0.04, 4.42, 23.79], [-1.32, 6.58, 23.79], [3.76, 2.18, 23.7], [2.54, 4.41, 23.7], [1.23, 6.62, 23.7], [6.3, 2.21, 23.66], [-0.42, 7.99, 13.29], [3.83, 3.62, 13.24], [2.93, 0.74, 13.3], [1.66, 5.8, 13.22], [0.85, 2.93, 13.26], [-0.01, -0.01, 13.33], [-1.31, 5.12, 13.24], [6.73, 4.38, 13.29], [-4.23, 4.37, 13.28], [1.26, 7.51, 13.86], [5.49, 3.14, 13.89], [-1.71, 6.81, 13.9], [3.36, 5.32, 13.82], [2.53, 2.45, 13.88], [-4.65, 6.08, 13.88], [0.37, 4.62, 13.85], [-0.42, 1.7, 13.87], [-2.55, 3.89, 13.89], [5.48, 3.15, 15.79], [3.36, 5.34, 15.75], [2.53, 2.44, 15.79], [1.26, 7.52, 15.78], [0.4, 4.62, 15.77], [-0.42, 1.71, 15.78], [-1.69, 6.81, 15.8], [-2.54, 3.89, 15.79], [-4.64, 6.08, 15.79], [7.17, 2.66, 16.4], [5.05, 4.86, 16.4], [4.21, 1.95, 16.42], [2.95, 7.04, 16.4], [2.1, 4.14, 16.4], [1.26, 1.22, 16.4], [-0.01, 6.32, 16.41], [-0.85, 3.4, 16.41], [-2.96, 5.59, 16.42], [5.06, 4.86, 18.3], [2.95, 7.05, 18.3], [2.1, 4.14, 18.3], [7.17, 2.67, 18.3], [-0.0, 6.32, 18.31], [-0.84, 3.41, 18.31], [4.21, 1.94, 18.31], [-2.95, 5.59, 18.32], [1.26, 1.22, 18.3], [-2.1, 2.19, 18.93], [4.63, 6.56, 18.93], [3.79, 3.65, 18.93], [0.0, -0.0, 18.92], [1.68, 5.84, 18.93], [0.85, 2.92, 18.93], [5.9, 1.46, 18.93], [-1.27, 5.11, 18.94], [-3.37, 7.29, 18.93], [6.34, 3.68, 1.1], [5.05, 5.84, 1.12], [-5.06, 5.84, 1.06], [0.03, 1.46, 1.06], [-1.24, 3.66, 1.13], [-2.52, 5.84, 1.13], [2.55, 1.46, 1.1], [1.29, 3.65, 1.12], [0.01, 5.86, 1.13], [5.07, 1.49, 1.11], [3.8, 3.66, 1.12], [2.52, 5.85, 1.1], [1.27, 8.06, 1.05], [7.61, 2.94, 3.14], [-2.51, 2.94, 3.18], [-3.78, 5.13, 3.17], [1.29, 0.74, 3.15], [0.03, 2.92, 3.17], [-1.24, 5.12, 3.19], [-2.5, 7.32, 3.17], [2.56, 2.93, 3.18], [1.28, 5.12, 3.17], [0.03, 7.33, 3.16], [5.08, 2.95, 3.18], [3.8, 5.12, 3.18], [2.54, 7.32, 3.14], [-2.5, 4.41, 5.25], [-3.75, 6.6, 5.22], [1.3, 2.2, 5.24], [0.03, 4.39, 5.24], [-1.23, 6.6, 5.23], [3.83, 2.22, 5.24], [2.55, 4.39, 5.24], [1.3, 6.59, 5.22], [6.36, 2.22, 5.22], [5.08, 4.41, 5.25], [3.82, 6.6, 5.22], [0.03, 0.03, 5.22], [-1.24, 2.21, 5.24], [-1.23, 3.67, 7.34], [-2.47, 5.89, 7.3], [2.59, 1.5, 7.31], [1.29, 3.67, 7.32], [0.04, 5.87, 7.28], [5.11, 1.5, 7.3], [3.82, 3.68, 7.33], [2.58, 5.87, 7.27], [1.32, 8.06, 7.27], [6.35, 3.68, 7.31], [5.09, 5.87, 7.31], [-5.0, 5.88, 7.27], [0.04, 1.49, 7.31], [0.04, 2.97, 9.46], [-1.18, 5.14, 9.38], [-2.42, 7.37, 9.4], [2.53, 2.98, 9.43], [1.32, 5.17, 9.3], [0.08, 7.33, 9.35], [5.08, 2.97, 9.39], [3.82, 5.14, 9.4], [2.62, 7.33, 9.3], [7.62, 2.95, 9.35], [-2.52, 2.96, 9.4], [-3.7, 5.16, 9.35], [1.33, 0.75, 9.34], [1.18, 2.01, 11.43], [-1.03, 6.42, 11.5], [3.7, 2.36, 11.51], [1.3, 4.27, 11.55], [1.47, 6.57, 11.34], [6.27, 2.09, 11.4], [5.04, 4.39, 11.53], [4.0, 6.64, 11.38], [0.01, -0.04, 11.34], [-1.35, 2.13, 11.41], [-2.35, 4.42, 11.45], [-3.61, 6.65, 11.4]]}, "notes_on_the_results": {"doubts": ["For the Cu interstitial, at the interface: its highest hop along [-101] moves 4 atoms at once, by 7.5 Å in all, in a cell only 9.1 Å wide, so its barrier may depend on that width.", "For the Cu interstitial, at the interface: its highest hop along [1-21] moves 4 atoms at once, by 7.5 Å in all, in a cell only 9.1 Å wide, so its barrier may depend on that width."]}, "run_times": ["search for forms and paths on the learned potential PET-MAD, 2 runs (162 to 164 atoms): 602 to 5,351 s each on 16 vCPUs (AMD EPYC).", "r²SCAN relaxations of forms, paths and saddles in the DFT code, 32 runs (107 to 164 atoms): 63 to 7,803 s each on 8 vCPUs (AMD EPYC, Intel Xeon).", "search for forms and paths on the learned potential PET-MAD, 17 runs (107 to 164 atoms): 2 to 1,938 s each on 8 vCPUs (AMD EPYC, Intel Xeon).", "r²SCAN single point, with a search for lower electronic states, in the DFT code, 19 runs (107 to 164 atoms): 30 to 55 s each on one H200.", "r²SCAN single point, with a search for lower electronic states, in the DFT code, 5 runs (109 to 163 atoms): 38 to 49 s each on one H100.", "PBEsol stresses of the perfect crystal, for its lattice, in the DFT code (1 atoms): 4 s on 16 vCPUs (AMD EPYC).", "PBEsol single point, with a search for lower electronic states, in the DFT code, 3 runs (162 atoms): 24 to 29 s each on one H100.", "RPBE stresses of the perfect crystal, for its lattice, in the DFT code (1 atoms): 5 s on 16 vCPUs (AMD EPYC).", "RPBE single point, with a search for lower electronic states, in the DFT code, 7 runs (162 to 164 atoms): 22 to 33 s each on one H200.", "RPBE single point, with a search for lower electronic states, in the DFT code (162 atoms): 26 s on one H100.", "PBEsol single point, with a search for lower electronic states, in the DFT code, 5 runs (163 to 164 atoms): 26 to 31 s each on one H200.", "PBEsol single point, with a search for lower electronic states, in the DFT code, 5 runs (107 to 109 atoms): 326 to 493 s each on 8 vCPUs (AMD EPYC).", "RPBE single point, with a search for lower electronic states, in the DFT code, 5 runs (107 to 109 atoms): 359 to 490 s each on 8 vCPUs (AMD EPYC).", "r²SCAN single point, with a search for lower electronic states, in the DFT code (108 atoms): 371 s on 16 vCPUs (AMD EPYC)."]}